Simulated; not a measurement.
{"formula": "BaSnTe2", "space_group": "P2_1/c", "property": "band gap", "method": {"name": "HSE06, without phonons or spin–orbit coupling, but for the values that name the coupling", "program": "dft", "known_error": "In our tests on 150 semiconductors to which it gave 1 to 4 eV, HSE06 missed the measured gap by 0.3 eV on average, and was up to about 1 eV too narrow in ionic ones."}, "notes": ["HSE06's band edges were sought on its k-mesh, at points where the ground state's bands lie at or near their edges, and where its own levels pointed to a narrower gap. So a place that symmetry doesn't fix is usually taken from those bands, and is only rough.", "The change that spin–orbit coupling makes to the gap is from HSE06 made self-consistent with it.", "In our tests on 16 gaps under 4 eV, HSE06 with the coupling was 0.2 eV narrower than measured on average, and it can be 1 eV narrower in an ionic crystal.", "Coordinates of k are in the reciprocal axes of the conventional cell."], "caution": "The crystal's structure or ground state is in some doubt; see the notes after the results.", "structure": {"cell": {"a": 6.802, "b": 12.942, "c": 6.847, "beta": 98.03}, "sites": [["Ba", "4e", 0.1082, 0.1045, 0.2879], ["Sn", "4e", 0.5773, 0.135, 0.8346], ["Te", "4e", 0.1495, 0.1306, 0.7961], ["Te", "4e", 0.3848, 0.6433, 0.0989]], "relaxed_in": "r²SCAN+rVV10", "starting_structure": "a guess, made by putting other elements into another crystal's structure, and relaxing or resizing it with learned potentials"}, "values": {"band_gap_eV": 1.88, "gap_type": "indirect", "valence_top_at": "near k = (0.21, 0.09, 0.39)", "conduction_bottom_at": "near k = (0.49, 0, −0.45)", "least_direct_gap_eV": 1.98, "least_direct_gap_at": "near k = (0.25, 0.01, 0.41)", "band_gap_with_spin_orbit_eV": 1.8, "least_direct_gap_with_spin_orbit_eV": 1.89}, "ground_state": {"method": "r²SCAN+rVV10", "program": "dft", "energy_above_hull_meV_per_atom": 24, "band_gap_eV": 1.61, "band_gap_with_spin_orbit_eV": 1.53, "magnetic_order": "none"}, "notes_on_the_results": {"notes": ["At their nearest, the two edges' k-points lie 0.30 Å⁻¹ apart.", "The remaining notes are on the crystal's structure and ground state.", "The crystal's relaxation moved far from the starting structure."]}, "run_times": {"this_property": ["HSE06 single point with band energies (16 atoms, 18 k-points, bands at 13 k-points): 38 s on 32 vCPUs (AMD EPYC).", "HSE06 single point with band energies (16 atoms, 8 k-points, bands at 3 k-points): 28 s on 16 vCPUs (AMD EPYC).", "HSE06+SOC single point with band energies (16 atoms, 8 k-points, bands at 3 k-points): 1.7 min on 32 vCPUs (AMD EPYC).", "Together these used 83 vCPU-minutes."]}}